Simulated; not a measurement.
{"material": "Pm-3m TmAu(110) on I4₁/a SrMoO₄(101)", "family": "metals on semiconductors and insulators", "design": {"substrate": "SrMoO4", "film": "TmAu", "fit": 1}, "method": "One abrupt interface between two stoichiometric slabs in vacuum, at 0 K, with the film strained to the substrate. Each crystal was relaxed beforehand in r²SCAN+rVV10 in VASP. The learned potential PET-MAD ranked its faces and endings, and with D3 chose the arrangement, and but for a ferromagnet set the film's thinning and inner displacements and each slab's far face, which DFT holds as they are. r²SCAN+rVV10 in our DFT code (PAW, 480 eV, dipole correction) relaxed up to 6 Å on each side of the interface, and the same atoms of each slab alone, for up to three pairs of endings. The values are those of the pair with the highest work of separation less what its two cuts cost in the potential. Band edges are those of the unstrained bulk crystals in HSE06, plus any spin–orbit shift from r²SCAN in VASP, lined up by the atoms' potentials in each slab's middle, and followed to the interface along any field there.", "check_against_measurements": {"summary": "The barriers were compared with published measurements on 249 pairs, whatever face was measured and with a pair's two barriers related by its measured gap, and were 0.45 eV off for electrons and 0.53 for holes (root mean square), with the largest misses on wide gaps. Their differences between two substrates under one metal beat predicting none, though for electrons only narrowly without the gaps of over 5 eV, but those between two metals on one substrate didn't: they were 0.44 eV off against 0.38, though 70% of those measured at 0.2 eV or more had the right sign. The works were compared with those of 62 pairs, mostly from liquid drops on ceramics or glass and then raised by 28% (the median by which the solid metals' calculated surface energies exceed their liquids' measured surface tensions), and were 0.76 J/m² too high on average, most of all on nitrides, SiC and diamond, and their differences were worse than predicting none (1.04 against 0.54 J/m²). The dipole is unchecked. Where two metals' barriers were calculated to differ by 0.65 eV or more, the measured difference was typically a third of that, so a ranking of metals is the calculation's, and may not hold in real contacts. The 25 electron barriers that were calculated at 0.6 eV or less, with 1.5 eV or more for holes, were 0.5 eV too low on average. About a fifth of the library was added after this comparison: most of its magnets, ordered alloys and semimetals, every crystal of over 24 atoms, and those with Pr, Nd or a noble gas. Eleven electron barriers with those metals, seven of them Cr's, were then 0.77 eV off, or 0.43 without Cr on BN, which was 2.2 eV too low. Three more were stopped unfinished.", "properties": {"electron barrier": {"bar": "missed, with an error in a change of substrate of 0.63 eV, against a bar of 0.40 and 1.31 for predicting no change", "least_change_taken_as_resolved": "0.65 eV"}, "hole barrier": {"bar": "missed, with an error in a change of substrate of 0.80 eV, against a bar of 0.40 and 1.71 for predicting no change", "least_change_taken_as_resolved": "0.8 eV"}}, "failed": {"a barrier's change between two metals on one substrate": "an error of 0.44 eV, against a bar of 0.40 and 0.38 for predicting no change", "work of separation": "an error in a change of 1.04 J/m², against a bar of 0.45 and 0.54 for predicting no change"}}, "known_limit": "Against measurements of liquid metals on crystals with a gap, this method's works of separation did worse than predicting no change. They are those of ideal, clean faces, and can be many times the measured ones, above all on diamond, SiC and nitrides. Where our DFT code holds a lanthanide's 4f shell in the core, it uses pslibrary's PAW files with an added f projector. That projector was set by agreement with VASP, so a repeat in VASP isn't wholly independent. Our DFT code often warns that a k-mesh, which is shifted off Γ, lacks the crystal's symmetry. For 107 bulk crystals with that warning, the HSE06 gaps were within 0.1 eV of VASP's. Its effect on the slabs is untested.", "warnings": ["The 4f electrons of Tm are held in the core, as for a trivalent atom.", "Nothing tests whether the two crystals would react, or whether this interface could be grown. Other faces, endings or oxygen contents can give very different values."], "caution": "Some of these results are doubtful; see the notes after them.", "substrate": {"formula": "SrMoO4", "space_group": "I4_1/a", "lattice_lengths_A": [5.392, 5.392, 11.893], "face": "(101)", "cells_in_the_ending": 1, "outer_planes_before_relaxing": "SrO, O at 0.5 Å, O at 0.9 Å, MoO at 1.4 Å", "hse06_gap_eV": 5.18, "spin_orbit_coupling_included": true, "bare_ionisation_energy_eV": 6.68, "bare_electron_affinity_eV": 1.5}, "film": {"formula": "TmAu", "space_group": "Pm-3m", "lattice_lengths_A": [3.51, 3.51, 3.51], "face": "(110)", "cells_in_the_ending": 1, "outer_planes_before_relaxing": "TmAu, TmAu at 2.5 Å", "bare_work_function_eV": 3.6}, "fit": "4 cells of TmAu(110) on 2 of SrMoO₄(101), with [001] along [11-1], in 70.4 Å² and 136 atoms; the film is strained by +3.5% and −2.4% in the plane and −0.4% along its normal", "values": {"electron_barrier_eV": 0.42, "hole_barrier_eV": 4.76, "work_of_separation_J_per_m2": 1.24, "shortest_distance_across_A": 2.12, "interface_dipole_eV": 1.68}, "standard_errors": {"electron_barrier_eV": 0.2, "hole_barrier_eV": 0.2}, "definitions": {"electron_barrier_eV": "The substrate's conduction edge less the Fermi level.", "hole_barrier_eV": "The Fermi level less the substrate's valence edge.", "work_of_separation_J_per_m2": "The energy to part the interface into two relaxed slabs, with the film still strained.", "shortest_distance_across_A": "The shortest distance between an atom of the substrate and one of the film.", "interface_dipole_eV": "How far joining raises the film's levels against the substrate's, from where a common vacuum level puts them.", "standard_errors": "Rough allowances for tied endings, a field in a slab or charge in r²SCAN's bands. They aren't statistical, and leave out the method's own error."}, "search": ["the learned potential PET-MAD, with D3's dispersion, relaxed 32 placings, and has a work of separation of 1.24 J/m² for this one", "SrMoO₄ ends, before relaxing and in one cell of its face, in SrO, O at 0.5 Å, O at 0.9 Å, MoO at 1.4 Å", "TmAu ends, before relaxing and in one cell of its face, in TmAu, TmAu at 2.5 Å", "the potential has no spin, and was given Y in place of Tm"], "other_endings": [], "bonding": "shortest distance across 2.12 Å (Tm–O, the film's atom first); contacts within 1.17 times their covalent radii and 0.7 Å of both atoms' shortest: Tm–O 7.1 per nm² at 2.12–2.21 Å, Au–Sr 4.3 per nm² at 3.01–3.55 Å", "structure": {"cell_A": [[-2.696, 6.529, 0.0], [-8.088, -6.529, 0.0], [0.0, 0.0, 44.8]], "symbols": "Sr O O O Mo O O Mo O O O Sr Sr O O O Mo O O Mo O O O Sr Sr O O O Mo O O Mo O O O Sr Sr O O O Mo O O Mo O O O Sr Sr O O O Mo O O Mo O O O Sr Sr O O O Mo O O Mo O O O Sr Sr O O O Mo O O Mo O O O Sr Sr O O O Mo O O Mo O O O Sr Tm Au Tm Au Tm Au Tm Au Tm Au Tm Au Tm Au Tm Au Tm Au Tm Au Tm Au Tm Au Tm Au Tm Au Tm Au Tm Au Tm Au Tm Au Tm Au Tm Au", "substrate_atoms": 96, "positions_from_the_learned_potential_A": [[-2.64, 1.5, 7.13], [-6.44, -0.4, 6.82], [-2.08, 3.85, 7.2], [-7.42, -3.73, 7.74], [-2.69, 5.31, 7.97], [-9.39, -0.14, 8.29], [-1.27, 1.33, 9.11], [-8.08, -3.98, 9.34], [-6.2, -1.6, 9.51], [-8.85, -2.56, 10.08], [-4.06, 1.98, 10.38], [-8.09, -0.19, 10.54], [-2.7, 3.67, 11.76], [-1.27, 1.54, 11.89], [-10.02, -0.45, 12.23], [-7.33, -1.38, 12.65], [-8.09, -5.57, 12.99], [-4.12, 2.17, 13.28], [-9.36, -2.95, 13.93], [-8.09, -1.74, 14.21], [-0.76, 0.6, 14.55], [-8.85, -0.33, 14.97], [-6.82, -2.32, 15.31], [-2.7, 2.08, 15.44], [-2.7, 5.9, 16.67], [-9.36, -2.76, 16.8], [-4.63, 1.77, 17.14], [-1.93, 0.85, 17.56], [-8.09, -3.34, 17.9], [-6.82, -2.13, 18.19], [-9.36, -0.73, 18.84], [-2.7, 0.48, 19.12], [-8.85, -3.71, 19.46], [-3.46, 1.9, 19.88], [-6.87, -0.11, 20.3], [-2.69, 4.28, 20.25], [-8.1, -4.89, 21.49], [-9.51, -0.64, 21.81], [-7.22, -2.45, 22.06], [-1.85, 3.02, 22.81], [-8.08, -1.08, 22.76], [-1.45, 0.19, 22.96], [-4.19, 1.61, 23.81], [-2.75, 2.56, 24.24], [-8.62, -1.46, 24.39], [-3.24, 3.97, 25.27], [-1.84, 1.52, 25.41], [-5.19, -0.44, 24.8], [-8.03, 1.5, 7.13], [-1.05, -0.4, 6.82], [-4.77, -2.68, 7.2], [-4.72, 2.8, 7.74], [-5.39, -1.22, 7.97], [-3.99, -0.14, 8.29], [-6.66, 1.33, 9.11], [-5.38, 2.55, 9.34], [-3.5, 4.92, 9.51], [-3.46, -2.56, 10.08], [-6.76, -4.55, 10.38], [-2.7, -0.19, 10.54], [-5.39, -2.86, 11.76], [-6.66, 1.54, 11.89], [-4.63, -0.45, 12.23], [-1.93, -1.38, 12.65], [-5.39, 0.96, 12.99], [-6.82, -4.36, 13.28], [-3.97, -2.95, 13.93], [-2.7, -1.74, 14.21], [-6.15, 0.6, 14.55], [-3.46, -0.33, 14.97], [-4.12, 4.21, 15.31], [-8.09, 2.08, 15.44], [-5.39, -0.63, 16.67], [-3.97, -2.76, 16.8], [-7.33, -4.76, 17.14], [-7.33, 0.85, 17.56], [-5.39, 3.19, 17.9], [-4.12, 4.4, 18.19], [-3.97, -0.73, 18.84], [-8.09, 0.48, 19.12], [-6.15, 2.82, 19.46], [-6.15, -4.63, 19.88], [-1.47, -0.12, 20.26], [-5.38, -2.24, 20.29], [-5.39, 1.61, 21.5], [-4.13, -0.65, 21.93], [-4.47, 3.99, 22.02], [-7.06, 3.0, 22.82], [-2.6, -1.15, 22.73], [-6.95, 0.32, 23.14], [-6.79, -5.0, 23.63], [-7.92, 2.19, 24.15], [-3.03, -1.47, 24.4], [-5.71, -2.87, 25.21], [-7.53, 1.18, 25.78], [-10.7, -0.13, 24.86], [-3.81, 4.4, 37.98], [-8.87, -2.95, 37.68], [-9.54, -1.32, 35.31], [-3.14, 2.76, 35.5], [-3.8, 4.39, 32.77], [-8.86, -2.96, 32.77], [-9.54, -1.32, 30.28], [-3.13, 2.79, 30.09], [-3.93, 4.3, 27.45], [-8.82, -2.89, 28.01], [-7.18, -0.5, 37.98], [-4.15, -1.32, 37.68], [-4.82, 0.31, 35.31], [-6.51, -2.14, 35.5], [-7.17, -0.51, 32.77], [-4.14, -1.33, 32.77], [-4.83, 0.3, 30.32], [-6.47, -2.12, 29.97], [-7.39, -0.36, 27.45], [-4.23, -1.15, 27.92], [-2.46, 1.13, 37.98], [-10.21, 0.32, 37.68], [-8.19, -4.59, 35.31], [-1.79, -0.5, 35.5], [-2.45, 1.12, 32.77], [-10.2, 0.31, 32.77], [-8.12, -4.55, 30.26], [-1.76, -0.53, 30.13], [-2.33, 1.13, 27.57], [-10.29, 0.25, 27.98], [-5.83, -3.77, 37.98], [-5.5, 1.95, 37.68], [-6.17, 3.57, 35.31], [-7.85, 1.13, 35.5], [-5.82, -3.77, 32.77], [-5.49, 1.94, 32.77], [-6.19, 3.56, 30.18], [-7.87, 1.15, 29.93], [-5.71, -3.7, 27.26], [-5.3, 1.77, 27.96]], "relaxed_positions_A": [[-2.64, 1.5, 7.13], [-6.44, -0.4, 6.82], [-2.08, 3.85, 7.2], [-7.42, -3.73, 7.74], [-2.69, 5.31, 7.97], [-9.39, -0.14, 8.29], [-1.27, 1.33, 9.11], [-8.08, -3.98, 9.34], [-6.2, -1.6, 9.51], [-8.85, -2.56, 10.08], [-4.06, 1.98, 10.38], [-8.09, -0.19, 10.54], [-2.7, 3.67, 11.76], [-1.27, 1.54, 11.89], [-10.02, -0.45, 12.23], [-7.33, -1.38, 12.65], [-8.09, -5.57, 12.99], [-4.12, 2.17, 13.28], [-9.36, -2.95, 13.93], [-8.09, -1.74, 14.21], [-0.76, 0.6, 14.55], [-8.85, -0.33, 14.97], [-6.82, -2.32, 15.31], [-2.7, 2.08, 15.44], [-2.7, 5.9, 16.67], [-9.36, -2.76, 16.8], [-4.63, 1.77, 17.14], [-1.93, 0.85, 17.56], [-8.09, -3.34, 17.9], [-6.82, -2.13, 18.19], [-9.36, -0.73, 18.84], [-2.7, 0.48, 19.12], [-8.85, -3.71, 19.46], [-3.46, 1.9, 19.88], [-6.84, -0.1, 20.24], [-2.68, 4.28, 20.34], [-8.09, -4.88, 21.55], [-9.48, -0.6, 21.65], [-7.29, -2.4, 22.03], [-1.91, 3.02, 22.71], [-8.12, -1.01, 22.73], [-1.38, 0.14, 23.0], [-4.18, 1.64, 23.81], [-2.77, 2.64, 24.21], [-8.69, -1.48, 24.32], [-3.32, 4.06, 25.23], [-1.87, 1.63, 25.43], [-5.24, -0.35, 24.84], [-8.03, 1.5, 7.13], [-1.05, -0.4, 6.82], [-4.77, -2.68, 7.2], [-4.72, 2.8, 7.74], [-5.39, -1.22, 7.97], [-3.99, -0.14, 8.29], [-6.66, 1.33, 9.11], [-5.38, 2.55, 9.34], [-3.5, 4.92, 9.51], [-3.46, -2.56, 10.08], [-6.76, -4.55, 10.38], [-2.7, -0.19, 10.54], [-5.39, -2.86, 11.76], [-6.66, 1.54, 11.89], [-4.63, -0.45, 12.23], [-1.93, -1.38, 12.65], [-5.39, 0.96, 12.99], [-6.82, -4.36, 13.28], [-3.97, -2.95, 13.93], [-2.7, -1.74, 14.21], [-6.15, 0.6, 14.55], [-3.46, -0.33, 14.97], [-4.12, 4.21, 15.31], [-8.09, 2.08, 15.44], [-5.39, -0.63, 16.67], [-3.97, -2.76, 16.8], [-7.33, -4.76, 17.14], [-7.33, 0.85, 17.56], [-5.39, 3.19, 17.9], [-4.12, 4.4, 18.19], [-3.97, -0.73, 18.84], [-8.09, 0.48, 19.12], [-6.15, 2.82, 19.46], [-6.15, -4.63, 19.88], [-1.46, -0.12, 20.24], [-5.36, -2.24, 20.41], [-5.38, 1.63, 21.57], [-4.05, -0.56, 21.86], [-4.52, 4.0, 22.01], [-7.17, 3.04, 22.66], [-2.61, -1.12, 22.76], [-6.9, 0.29, 23.12], [-6.66, -5.18, 23.46], [-7.92, 2.31, 24.1], [-3.13, -1.46, 24.39], [-5.76, -2.83, 25.18], [-8.27, 1.15, 25.92], [-10.58, 0.03, 24.95], [-4.03, 4.42, 37.62], [-9.08, -2.92, 37.32], [-9.75, -1.3, 34.95], [-3.35, 2.79, 35.15], [-4.02, 4.41, 32.42], [-9.07, -2.93, 32.42], [-9.75, -1.35, 30.06], [-3.35, 2.79, 29.87], [-4.17, 4.3, 27.26], [-8.98, -2.86, 27.81], [-7.39, -0.48, 37.62], [-4.36, -1.29, 37.32], [-5.04, 0.33, 34.95], [-6.72, -2.11, 35.15], [-7.39, -0.49, 32.42], [-4.35, -1.3, 32.42], [-5.06, 0.33, 30.02], [-6.62, -2.14, 29.97], [-7.69, -0.26, 27.4], [-4.32, -1.18, 27.81], [-2.68, 1.16, 37.62], [-10.43, 0.34, 37.32], [-8.41, -4.56, 34.95], [-2.0, -0.48, 35.15], [-2.67, 1.15, 32.42], [-10.42, 0.33, 32.42], [-8.37, -4.52, 30.03], [-2.06, -0.48, 30.05], [-2.53, 1.18, 27.45], [-10.64, 0.16, 27.95], [-6.05, -3.74, 37.62], [-5.71, 1.97, 37.32], [-6.38, 3.6, 34.95], [-8.07, 1.15, 35.15], [-6.04, -3.75, 32.42], [-5.7, 1.96, 32.42], [-6.38, 3.55, 29.94], [-8.16, 1.18, 29.86], [-6.0, -3.64, 27.18], [-5.49, 1.78, 27.66]], "largest_force_eV_per_A": 0.078}, "notes_on_the_results": {"warnings": ["The Fermi level has reached r²SCAN's own conduction band, whose carriers hold it back, so the barriers are less sure. The edges are read just behind the relaxed atoms.", "The interface has rearranged, moving an atom of O in SrMoO₄ by 1.9 Å. The work includes that, and another search could end elsewhere."]}, "run_times": ["structure search with the learned potential PET-MAD and D3 (136 atoms): 311 s on 16 vCPUs (AMD EPYC).", "r²SCAN+rVV10 potentials and edges of a bulk crystal in our DFT code (12 atoms): 10 s on 16 vCPUs (Intel Xeon).", "HSE06 band edges of a bulk crystal in our DFT code (12 atoms): 11 s on 16 vCPUs (AMD EPYC).", "r²SCAN+rVV10 relaxation of a slab in our DFT code, 3 runs (40 to 136 atoms): 72 to 1,254 s each on 16 vCPUs (AMD EPYC).", "r²SCAN+rVV10 single point of a slab in our DFT code (136 atoms): 200 s on 60 vCPUs (AMD EPYC).", "r²SCAN+rVV10 single point of a slab in our DFT code, 2 runs (40 to 96 atoms): 74 to 108 s each on 16 vCPUs (AMD EPYC)."]}